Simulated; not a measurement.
{"material": "Fm-3m LaN(100) on I4/mmm Ba₄Sb₂O(001)", "family": "junctions of semiconductors and insulators", "design": {"substrate": "Ba4Sb2O", "film": "LaN", "fit": 1}, "method": "One abrupt interface between two stoichiometric slabs in vacuum, at 0 K, with the film strained to the substrate. Indices are on the axes of each space group's standard setting. Each crystal was relaxed beforehand in r²SCAN+rVV10 in VASP. The learned potential PET-MAD ranked its faces and endings, and with D3 chose the arrangement, and but for magnetic metals and some other magnets set the film's thinning and inner displacements and each slab's far face, which DFT holds as they are. r²SCAN+rVV10 in our DFT code (PAW, 480 eV, dipole correction) relaxed up to 6 Å on each side of the interface, and the same atoms of each slab alone, for up to three pairs of endings. The values are those of the pair with the highest work of separation less the cost of its two cuts, which is the potential's less what the bare slabs gain in DFT. Band edges are those of the unstrained bulk crystals in HSE06, plus any spin–orbit shift from r²SCAN in VASP, lined up by the atoms' potentials in each slab's middle, and followed to the interface along any field there.", "check_against_measurements": {"summary": "The valence offsets were compared with published measurements on 103 pairs, whatever face was measured, and the conduction offsets on 40, many of them derived from measured gaps. They were 0.91 and 0.93 eV off (root mean square). Half of the valence offsets were within 0.38 eV, but 19 missed by over 1 eV, and the worst by 3.9 eV. Sorted afterwards, those with a face that is said to be made neutral by a partly filled plane, or with a warning of a field, did no better than predicting no change, and those with a gap of over 6 eV were about 1.2 eV off. The work and the dipole are unchecked. About a fifth of the library was added after this comparison: most of its magnets, ordered alloys and semimetals, every crystal of over 24 atoms, and those with Pr, Nd or a noble gas.", "properties": {"valence offset": {"bar": "missed, with a mean error in a change of 0.92 eV, against a bar of 0.35 and 1.76 for predicting no change", "least_change_taken_as_resolved": "0.95 eV"}, "conduction offset": {"bar": "missed, with a mean error in a change of 0.70 eV, against a bar of 0.35 and 1.42 for predicting no change", "least_change_taken_as_resolved": "0.95 eV"}}}, "known_limit": "Our DFT code often warns that a k-mesh, which is shifted off Γ, lacks the crystal's symmetry. For 107 bulk crystals with that warning, the HSE06 gaps were within 0.1 eV of VASP's. Its effect on the slabs is untested.", "warnings": ["Nothing tests how far the two crystals would react in time, or whether this interface could be grown. Other faces, endings or oxygen contents can give very different values."], "substrate": {"formula": "Ba4Sb2O", "space_group": "I4/mmm", "lattice_lengths_A": [5.251, 5.251, 18.231], "face": "(001)", "cells_in_the_ending": 1, "outer_planes_before_relaxing": "Ba, Sb at 0.6 Å", "on_the_relaxed_bare_face": "each element's outermost atom lies at a depth of 0.0 Å for Ba, 0.5 Å for Sb and 2.6 Å for O", "hse06_gap_eV": 0.96, "r2scan_rvv10_gap_without_spin_orbit_coupling_eV": 0.91, "spin_orbit_coupling_included": true, "bare_ionisation_energy_eV": 3.44, "bare_electron_affinity_eV": 2.49}, "film": {"formula": "LaN", "space_group": "Fm-3m", "lattice_lengths_A": [5.29, 5.29, 5.29], "face": "(100)", "cells_in_the_ending": 1, "outer_planes_before_relaxing": "LaN, LaN at 2.6 Å", "on_the_relaxed_bare_face": "each element's outermost atom lies at a depth of 0.0 Å for La and 0.2 Å for N", "note": "The lattice lengths are the unstrained crystal's, and the bare levels the strained film's.", "hse06_gap_eV": 0.64, "r2scan_rvv10_gap_without_spin_orbit_coupling_eV": 0.13, "spin_orbit_coupling_included": true, "bare_ionisation_energy_eV": 3.42, "bare_electron_affinity_eV": 2.77}, "fit": "2 cells of LaN(100) on 1 of Ba₄Sb₂O(001), with [010] along [010], in 27.6 Å² and 57 atoms; the film is strained by −0.7% and −0.7% in the plane and +0.8% along its normal", "values": {"valence_offset_eV": -0.58, "conduction_offset_eV": -0.9, "work_of_separation_J_per_m2": 0.59, "shortest_distance_across_A": 2.77, "interface_dipole_eV": -0.61, "alignment": "staggered (type II), with the lower conduction edge in LaN and the higher valence edge in Ba₄Sb₂O"}, "standard_errors": {}, "definitions": {"valence_offset_eV": "The film's valence edge less the substrate's.", "conduction_offset_eV": "The film's conduction edge less the substrate's.", "work_of_separation_J_per_m2": "The energy to part the interface into two relaxed slabs, with the film still strained.", "shortest_distance_across_A": "The shortest distance between an atom of the substrate and one of the film.", "interface_dipole_eV": "How far joining raises the film's levels against the substrate's, from where a common vacuum level puts them."}, "search": ["the learned potential PET-MAD, with D3's dispersion, relaxed 32 placings, and has a work of separation of 0.65 J/m² for this one", "Ba₄Sb₂O ends, before relaxing and in one cell of its face, in Ba, Sb at 0.6 Å", "LaN ends, before relaxing and in one cell of its face, in LaN, LaN at 2.6 Å"], "other_endings": [], "bonding": "shortest distance across 2.77 Å (N–Ba, the film's atom first); contacts within 1.17 times their covalent radii and 0.7 Å of both atoms' shortest: N–Ba 3.6 per nm² at 2.77 Å", "structure": {"cell_A": [[5.251, 0.0, 0.0], [0.0, 5.251, 0.0], [0.0, 0.0, 61.44]], "symbols": "Ba Sb Ba Ba O Sb Ba Ba Sb Ba Ba O Sb Ba Ba Sb Ba Ba O Sb Ba La N La N La N La N La N La N La N La N La N La N La N La N La N La N La N La N La N La N", "substrate_atoms": 21, "positions_from_the_learned_potential_A": [[5.25, 0.0, 6.65], [2.63, 2.63, 7.22], [2.62, 5.25, 9.63], [0.0, 2.63, 9.64], [0.01, 0.0, 9.29], [2.63, 2.63, 12.27], [0.0, 0.0, 12.87], [2.63, 2.63, 15.77], [5.25, 5.25, 16.37], [0.0, 2.63, 18.88], [2.63, 0.0, 18.88], [2.63, 2.63, 18.88], [0.0, 0.0, 21.39], [2.63, 2.63, 21.99], [5.25, 5.25, 24.89], [2.63, 2.63, 25.49], [2.63, 5.25, 28.0], [0.0, 2.62, 28.0], [0.01, 5.25, 28.01], [2.63, 2.61, 30.65], [0.03, 0.01, 30.92], [0.08, 2.7, 54.79], [0.09, 0.07, 54.69], [0.08, 0.07, 52.25], [0.08, 2.7, 52.33], [0.08, 2.7, 49.64], [0.08, 0.07, 49.64], [0.08, 0.07, 46.98], [0.08, 2.7, 46.98], [0.08, 2.7, 44.31], [0.08, 0.07, 44.31], [0.08, 0.07, 41.65], [0.08, 2.7, 41.65], [0.08, 2.7, 38.98], [0.08, 0.07, 38.98], [0.06, 0.06, 36.37], [0.1, 2.69, 36.33], [0.03, 2.69, 33.79], [0.1, 0.08, 33.69], [2.71, 0.07, 54.79], [2.71, 2.7, 54.69], [2.71, 2.7, 52.25], [2.71, 0.08, 52.33], [2.71, 0.07, 49.64], [2.71, 2.7, 49.64], [2.71, 2.7, 46.98], [2.71, 0.07, 46.98], [2.71, 0.07, 44.31], [2.71, 2.7, 44.31], [2.71, 2.7, 41.65], [2.71, 0.07, 41.65], [2.71, 0.07, 38.98], [2.71, 2.7, 38.98], [2.69, 2.69, 36.41], [2.7, 0.09, 36.33], [2.69, 0.03, 33.79], [2.85, 2.84, 34.07]], "relaxed_positions_A": [[5.25, 0.0, 6.65], [2.63, 2.63, 7.22], [2.62, 5.25, 9.63], [0.0, 2.63, 9.64], [0.01, 0.0, 9.29], [2.63, 2.63, 12.27], [0.0, 0.0, 12.87], [2.63, 2.63, 15.77], [5.25, 5.25, 16.37], [0.0, 2.63, 18.88], [2.63, 0.0, 18.88], [2.63, 2.63, 18.88], [0.0, 0.0, 21.39], [2.63, 2.63, 21.99], [5.25, 5.25, 24.89], [2.63, 2.63, 25.49], [2.63, 5.24, 27.95], [-0.01, 2.62, 27.95], [0.0, 5.25, 27.85], [2.61, 2.61, 30.56], [0.03, 0.02, 30.96], [0.09, 2.71, 54.94], [0.09, 0.08, 54.84], [0.09, 0.08, 52.4], [0.09, 2.71, 52.48], [0.09, 2.71, 49.8], [0.09, 0.08, 49.8], [0.09, 0.08, 47.13], [0.09, 2.71, 47.13], [0.09, 2.71, 44.47], [0.09, 0.08, 44.47], [0.09, 0.08, 41.8], [0.09, 2.71, 41.8], [0.09, 2.71, 39.14], [0.09, 0.08, 39.14], [0.07, 0.07, 36.44], [0.12, 2.63, 36.39], [0.03, 2.69, 33.85], [0.11, 0.1, 33.73], [2.71, 0.08, 54.94], [2.72, 2.7, 54.84], [2.71, 2.71, 52.4], [2.71, 0.09, 52.48], [2.71, 0.08, 49.8], [2.71, 2.71, 49.8], [2.71, 2.71, 47.13], [2.71, 0.08, 47.13], [2.71, 0.08, 44.47], [2.71, 2.71, 44.47], [2.71, 2.71, 41.8], [2.71, 0.08, 41.8], [2.71, 0.08, 39.14], [2.71, 2.71, 39.14], [2.69, 2.69, 36.48], [2.64, 0.12, 36.39], [2.69, 0.02, 33.85], [2.96, 2.96, 34.18]], "largest_force_eV_per_A": 0.042}, "run_times": ["structure search with the learned potential PET-MAD and D3 (57 atoms): 82 s on 16 vCPUs (Intel Xeon).", "r²SCAN+rVV10 potentials and edges of a bulk crystal in our DFT code, 2 runs (2 to 7 atoms): 3 to 7 s each on 16 vCPUs (AMD EPYC).", "HSE06 band edges of a bulk crystal in our DFT code, 2 runs (2 to 7 atoms): 4 to 7 s each on 16 vCPUs (AMD EPYC).", "r²SCAN+rVV10 relaxation of a slab in our DFT code, 3 runs (21 to 57 atoms): 57 to 310 s each on 16 vCPUs (Intel Xeon).", "r²SCAN+rVV10 single point of a slab in our DFT code, 3 runs (21 to 57 atoms): 24 to 131 s each on 16 vCPUs (Intel Xeon)."]}